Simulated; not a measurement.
{"series": "Adsorption of CH3F on α-Al₂O₃(0001)", "what_changes": "how the surface is ended", "about": "These values are gathered from the members' own records, and the series may have further members that aren't given here. A pair of members is compared in the methods that have both. The methods disagree on it if two put it in opposite orders, each by more than any stated margin, and it's otherwise too close to tell if one is within that margin. Signs are counted likewise. A percentage is null where the mean size is within the margin. Agreement between methods doesn't show that they're right.", "quantities": [{"quantity": "adsorption energy, in eV", "methods_and_checks": ["Plane-wave PAW DFT, with one adsorbate in a periodic slab's cell. A learned potential proposed the poses, r²SCAN+rVV10 relaxed the best, and the other functionals took its lowest structure, which they relaxed again on metals and left as it was elsewhere, so another form may be lower in them. Each value is for the lowest structure found in which the adsorbate stays whole, counted from the clean slab and the free adsorbate, and is negative for binding. A member that reacted in every start, or in effect in its lowest structure, is missing. Reactions weren't searched for and no barrier was calculated, so a member with no remark on a lower product may be only metastable too. Members can also differ in their cell, as each one's coverage shows, and unlike surfaces in their slab's thickness and in how fully they're ended."], "members": [{"member": "bare α-Al₂O₃(0001)", "note": "0.7 per nm²; F bonded to the surface's Al at 1.89 Å; its class is unchecked against measurements", "r²SCAN+rVV10": -1.08, "rev-vdW-DF2": -0.91, "RPBE-D3": -0.82, "HSE06-D3": -1.0, "ωB97M-V": -1.06}, {"member": "fluorinated α-Al₂O₃(0001), with 15.3 bridging F per nm²", "note": "0.7 per nm²; no bond to the surface; its class is unchecked against measurements", "r²SCAN+rVV10": -0.21, "rev-vdW-DF2": -0.15, "RPBE-D3": -0.15, "HSE06-D3": -0.18, "ωB97M-V": -0.2}, {"member": "hydroxylated α-Al₂O₃(0001), with 15.3 bridging OH per nm²", "note": "0.7 per nm²; hydrogen-bonded; its class is unchecked against measurements", "r²SCAN+rVV10": -0.34, "rev-vdW-DF2": -0.3, "RPBE-D3": -0.32, "HSE06-D3": -0.31, "ωB97M-V": -0.33}], "agreement": {"margin": 0.05, "all methods": {"on_each_member's_sign": {"agree": 3, "disagree": 0}, "on_each_pair's_order": {"agree": 3, "disagree": 0}}, "rev-vdW-DF2 against r²SCAN+rVV10": {"on_each_member's_sign": {"agree": 3, "disagree": 0}, "on_each_pair's_order": {"agree": 3, "disagree": 0}, "mean_difference": 0.09, "mean_absolute_difference_as_percent_of_the_mean_size": 16.6, "mean_absolute_difference_in_changes_between_members_as_percent_of_their_mean_size": 14.9}, "RPBE-D3 against r²SCAN+rVV10": {"on_each_member's_sign": {"agree": 3, "disagree": 0}, "on_each_pair's_order": {"agree": 3, "disagree": 0}, "mean_difference": 0.113, "mean_absolute_difference_as_percent_of_the_mean_size": 20.9, "mean_absolute_difference_in_changes_between_members_as_percent_of_their_mean_size": 27.6}, "HSE06-D3 against r²SCAN+rVV10": {"on_each_member's_sign": {"agree": 3, "disagree": 0}, "on_each_pair's_order": {"agree": 3, "disagree": 0}, "mean_difference": 0.0467, "mean_absolute_difference_as_percent_of_the_mean_size": 8.6, "mean_absolute_difference_in_changes_between_members_as_percent_of_their_mean_size": 5.7}, "ωB97M-V against r²SCAN+rVV10": {"on_each_member's_sign": {"agree": 3, "disagree": 0}, "on_each_pair's_order": {"agree": 3, "disagree": 0}, "mean_difference": 0.0133, "mean_absolute_difference_as_percent_of_the_mean_size": 2.5, "mean_absolute_difference_in_changes_between_members_as_percent_of_their_mean_size": 1.1}}}]}